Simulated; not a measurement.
{"series": "Adsorption of the fluoromethanes on Ru(0001), with a full layer of H in fcc hollows", "what_changes": "the number of F", "about": "These values are gathered from the members' own records, and the series may have further members that aren't given here. A pair of members is compared in the methods that have both. The methods disagree on it if two put it in opposite orders, each by more than any stated margin, and it's otherwise too close to tell if one is within that margin. Signs are counted likewise. A percentage is null where the mean size is within the margin. Agreement between methods doesn't show that they're right.", "quantities": [{"quantity": "adsorption energy, in eV", "methods_and_checks": ["Plane-wave PAW DFT, with one adsorbate in a periodic slab's cell. A learned potential proposed the poses, r²SCAN+rVV10 relaxed the best, and the other functionals took its lowest structure, which they relaxed again on metals and left as it was elsewhere, so another form may be lower in them. Each value is for the lowest structure found in which the adsorbate stays whole, counted from the clean slab and the free adsorbate, and is negative for binding. A member that reacted in every start, or in effect in its lowest structure, is missing. Reactions weren't searched for and no barrier was calculated, so a member with no remark on a lower product may be only metastable too. Members can also differ in their cell, as each one's coverage shows, and unlike surfaces in their slab's thickness and in how fully they're ended."], "members": [{"member": "CH4", "note": "1.0 per nm²; no bond to the surface; its class is unchecked against measurements", "r²SCAN+rVV10": -0.15, "rev-vdW-DF2": -0.12, "vdW-DF2": -0.13}, {"member": "CH3F", "note": "1.0 per nm²; no bond to the surface; its class is unchecked against measurements", "r²SCAN+rVV10": -0.22, "rev-vdW-DF2": -0.17, "vdW-DF2": -0.19}, {"member": "CH2F2", "note": "1.0 per nm²; no bond to the surface; its class is unchecked against measurements", "r²SCAN+rVV10": -0.24, "rev-vdW-DF2": -0.18, "vdW-DF2": -0.2}, {"member": "CHF3", "note": "1.0 per nm²; no bond to the surface; its class is unchecked against measurements", "r²SCAN+rVV10": -0.23, "rev-vdW-DF2": -0.17, "vdW-DF2": -0.18}, {"member": "CF4", "note": "1.0 per nm²; no bond to the surface; its class is unchecked against measurements", "r²SCAN+rVV10": -0.22, "rev-vdW-DF2": -0.16, "vdW-DF2": -0.18}], "agreement": {"margin": 0.05, "all methods": {"on_each_member's_sign": {"agree": 5, "disagree": 0}, "on_each_pair's_order": {"agree": 1, "disagree": 0, "too_close_to_tell": 9}}, "rev-vdW-DF2 against r²SCAN+rVV10": {"on_each_member's_sign": {"agree": 5, "disagree": 0}, "on_each_pair's_order": {"agree": 1, "disagree": 0, "too_close_to_tell": 9}, "mean_difference": 0.052, "mean_absolute_difference_as_percent_of_the_mean_size": 24.5, "mean_absolute_difference_in_changes_between_members_as_percent_of_their_mean_size": null}, "vdW-DF2 against r²SCAN+rVV10": {"on_each_member's_sign": {"agree": 5, "disagree": 0}, "on_each_pair's_order": {"agree": 2, "disagree": 0, "too_close_to_tell": 8}, "mean_difference": 0.036, "mean_absolute_difference_as_percent_of_the_mean_size": 17.0, "mean_absolute_difference_in_changes_between_members_as_percent_of_their_mean_size": null}}}]}